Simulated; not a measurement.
{"property": "energy of slip along a plane", "host": "GaN", "host_structure": "wurtzite", "slip": "slip by 1/3[1 -1 0 0] on (0 0 0 1), in the glide set", "condition": "−2% of biaxial strain", "series": ["The slip by 1/3[1 -1 0 0] on (0 0 0 1), in the glide set in wurtzite GaN, by biaxial strain"], "definition": "It's the generalised stacking-fault energy: the excess over the perfect crystal, for each unit of area, as the crystal above a plane slips on that below. Its highest value is the unstable fault energy, and isn't a dislocation's Peierls barrier. On the straight path the atoms and the cell relax only along the normal. No atom relaxes along the vector, and the plane keeps its smallest cell, so a lower route may exist. Where the plane has unlike gaps between its layers of atoms, the curve is for one of them, which the structure shows. The strain lies in the fault's plane, and the crystal is free along the normal.", "method": "r²SCAN, with plane waves and PAW, in a leaning periodic cell of 16 atoms with no vacuum, and one slip plane in its 21 Å. The learned potential PET-MAD mapped 77 shifts, up to 0.6 Å to either side of the straight path, in the unstrained neutral crystal. It found no route over 4% lower, and r²SCAN's top fell by under 2% when it was shaken and freed sideways. The plane waves faded out smoothly about a cutoff of 510 eV, with Gaussian smearing of 0.05 eV, and energies are taken to zero width. It was relaxed on 9×9×1 k-points, and its energy is on 15×15×1. The DFT code's search for lower electronic states ran on each final structure, and included magnetic ones. HSE06, PBEsol and LDA repeated the highest points and the end as single points on r²SCAN's structures, at 480, 480 and 480 eV. The structures were scaled by 1.000 for PBEsol and 0.991 for LDA, which brings the pure host to that functional's own volume. HSE06 took the coarser mesh, and its energies add r²SCAN's change from that to the finer one. There is no spin–orbit coupling, and no vibration or temperature. Neighbours are listed out to 2.37 Å, or to 1.22 times the nearest one's distance if that is more.", "known_errors": "The energy of slip hasn't been checked against measurements. Cells half as long again moved six curves' tops by 0.3% on average. A search on a wider grid, with about four times the points, found no lower unbroken path for any of 20 curves drawn at random. The effect of strain or of carriers hasn't been checked against measurements.", "geometry_r2SCAN": {"vector_in_the_printed_cells_ang": [0.0, 1.801, 0.0], "its_length_ang": 1.801, "gap_between_the_atomic_planes_ang": 0.672}, "straight_path": {"highest_energy_mJ_per_m2": {"r2SCAN": 2118, "HSE06": 2153, "PBEsol": 2023, "LDA": 2147}, "agreement": "The methods agree on the sign. They span 130, or 6% of their mean size.", "its_share_of_the_vector": 0.5, "steepest_slope_r2SCAN_GPa": 37.72, "curve_r2SCAN": {"share_of_the_vector": [0.1, 0.2, 0.3, 0.4, 0.5, 0.6, 0.7, 0.8, 0.9, 1.0], "energy_mJ_per_m2": [337, 990, 1591, 1981, 2118, 1995, 1617, 1027, 381, 46.0], "restoring_stress_GPa": [32.06, 37.08, 28.27, 14.73, 0.39, -13.99, -27.64, -36.6, -31.78, 0.0], "expansion_along_the_normal_ang": [0.02, 0.08, 0.12, 0.16, 0.17, 0.16, 0.13, 0.08, 0.03, 0.01], "gap_on_the_mesh_eV": [2.68, 2.26, 1.94, 1.76, 1.69, 1.73, 1.89, 2.19, 2.59, 2.8], "shortest_distance_across_the_plane_ang": ["N–Ga 1.86", "N–Ga 1.82", "N–Ga 1.80", "N–Ga 1.79", "N–Ga 1.79", "N–Ga 1.79", "N–Ga 1.80", "N–Ga 1.82", "N–Ga 1.86", "N–Ga 1.92"]}, "at_the_highest_point_r2SCAN": {"on_the_coarser_mesh_mJ_per_m2": 2118, "nearest_inequivalent_atoms": [{"element": "N", "height_ang": -3.03, "neighbours_ang": "3 Ga at 1.926, 1 Ga at 1.934", "bader_charge_e": -1.67}, {"element": "Ga", "height_ang": -2.35, "neighbours_ang": "1 N at 1.910, 3 N at 1.926", "bader_charge_e": 1.7}, {"element": "N", "height_ang": -0.44, "neighbours_ang": "2 Ga at 1.787, 1 Ga at 1.910", "bader_charge_e": -1.64}, {"element": "Ga", "height_ang": 0.44, "neighbours_ang": "2 N at 1.787, 1 N at 1.929", "bader_charge_e": 1.61}, {"element": "N", "height_ang": 2.36, "neighbours_ang": "4 Ga at 1.928", "bader_charge_e": -1.67}, {"element": "Ga", "height_ang": 3.05, "neighbours_ang": "3 N at 1.927, 1 N at 1.934", "bader_charge_e": 1.67}], "cell_ang": [[3.12, 0.0, 0.0], [1.56, 2.702, 0.0], [0.0, 0.901, 21.105]], "atoms_ang": ["Ga 1.560 0.901 0.340", "N 1.560 0.901 2.274", "Ga 3.120 1.801 2.960", "N 3.120 1.801 4.893", "Ga 1.560 0.901 5.579", "N 1.560 0.901 7.512", "Ga 3.120 1.801 8.194", "N 3.120 1.801 10.104", "Ga 1.560 1.801 10.975", "N 1.560 1.801 12.905", "Ga 3.120 2.702 13.588", "N 3.120 2.702 15.522", "Ga 1.560 1.801 16.207", "N 1.560 1.801 18.141", "Ga 3.120 2.702 18.827", "N 3.120 2.702 20.760"]}}, "energy_at_the_straight_path's_end_mJ_per_m2": {"r2SCAN": 46.0, "HSE06": 60.5, "PBEsol": 38.9, "LDA": 37.7}, "perfect_crystal_r2SCAN": {"space_group": "P6_3mc (186)", "unstrained_cell_to_which_the_indices_refer": {"a_ang": 3.184, "b_ang": 3.184, "c_ang": 5.184, "alpha": 90.0, "beta": 90.0, "gamma": 120.0}, "bulk_modulus_at_fixed_shape_and_sites_GPa": 197, "unstrained_gap_eV": 2.37, "stress_xx_yy_zz_GPa_tension_positive": [-9.7, -9.7, 0.0], "atoms": [{"element": "Ga", "neighbours_ang": "3 N at 1.922, 1 N at 1.945", "bader_charge_e": 1.68}, {"element": "N", "neighbours_ang": "3 Ga at 1.922, 1 Ga at 1.945", "bader_charge_e": -1.68}]}, "run_times": ["r²SCAN relaxation of the perfect crystal, in the DFT code (4 atoms): 12 s on 8 vCPUs (AMD EPYC).", "a search of paths of slip on the learned potential PET-MAD (12 atoms): 25 s on 16 vCPUs (AMD EPYC).", "r²SCAN single points of the perfect crystal, in the DFT code (16 atoms): 16 s on 8 vCPUs (AMD EPYC).", "r²SCAN relaxations and single points along a slip, in the DFT code, 2 runs (16 atoms): 37 to 250 s each on 16 vCPUs (AMD EPYC).", "HSE06 single points on r²SCAN's structures, in the DFT code (16 atoms): 20 s on one H200.", "PBEsol search for the perfect crystal's volume, in the DFT code (4 atoms): 4 s on 8 vCPUs (AMD EPYC).", "PBEsol single points on r²SCAN's structures, in the DFT code (16 atoms): 30 s on 16 vCPUs (AMD EPYC).", "LDA search for the perfect crystal's volume, in the DFT code (4 atoms): 4 s on 8 vCPUs (AMD EPYC).", "LDA single points on r²SCAN's structures, in the DFT code (16 atoms): 29 s on 16 vCPUs (AMD EPYC)."]}